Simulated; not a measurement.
{"material": "Fm-3m TiN(100) on Pnma PbCl₂(100)", "family": "metals on semiconductors and insulators", "design": {"substrate": "PbCl2", "film": "TiN", "fit": 1}, "method": "One abrupt interface between two stoichiometric slabs in vacuum, at 0 K, with the film strained to the substrate. Indices are on the axes of each space group's standard setting. Each crystal was relaxed beforehand in r²SCAN+rVV10 in VASP. The learned potential PET-MAD ranked its faces and endings, and with D3 chose the arrangement, and but for magnetic metals and some other magnets set the film's thinning and inner displacements and each slab's far face, which DFT holds as they are. r²SCAN+rVV10 in our DFT code (PAW, 480 eV, dipole correction) relaxed up to 6 Å on each side of the interface, and the same atoms of each slab alone, for up to three pairs of endings. The values are those of the pair with the highest work of separation less the cost of its two cuts, which is the potential's less what the bare slabs gain in DFT. Band edges are those of the unstrained bulk crystals in HSE06, plus any spin–orbit shift, lined up by the atoms' potentials in each slab's middle, and followed to the interface along any field there. The spin–orbit shifts of PbCl₂ are HSE06's own, on that build. They're how far the whole zone's edges move, against the mean potential, when the coupling is turned on.", "check_against_measurements": {"summary": "The barriers were compared with published measurements on 249 pairs, whatever face was measured and with a pair's two barriers related by its measured gap, and were 0.45 eV off for electrons and 0.53 for holes (root mean square), with the largest misses on wide gaps. Their differences between two substrates under one metal beat predicting none, though for electrons only narrowly without the gaps of over 5 eV, but those between two metals on one substrate didn't: they were 0.44 eV off against 0.38, though 70% of those measured at 0.2 eV or more had the right sign. The works were compared with those of 62 pairs, mostly from liquid drops on ceramics or glass and then raised by 28% (the median by which the solid metals' calculated surface energies exceed their liquids' measured surface tensions), and were 0.76 J/m² too high on average, most of all on nitrides, SiC and diamond, and their differences were worse than predicting none (1.04 against 0.54 J/m²). The dipole is unchecked. Where two metals' barriers were calculated to differ by 0.65 eV or more, the measured difference was typically a third of that, so a ranking of metals is the calculation's, and may not hold in real contacts. The 25 electron barriers that were calculated at 0.6 eV or less, with 1.5 eV or more for holes, were 0.5 eV too low on average. About a fifth of the library was added after this comparison: most of its magnets, ordered alloys and semimetals, every crystal of over 24 atoms, and those with Pr, Nd or a noble gas. Eleven electron barriers with those metals, seven of them Cr's, were then 0.77 eV off, or 0.43 without Cr on BN, which was 2.2 eV too low. Three more were stopped unfinished.", "properties": {"electron barrier": {"bar": "missed, with an error in a change of substrate of 0.63 eV, against a bar of 0.40 and 1.31 for predicting no change", "least_change_taken_as_resolved": "0.65 eV"}, "hole barrier": {"bar": "missed, with an error in a change of substrate of 0.80 eV, against a bar of 0.40 and 1.71 for predicting no change", "least_change_taken_as_resolved": "0.8 eV"}}, "failed": {"a barrier's change between two metals on one substrate": "an error of 0.44 eV, against a bar of 0.40 and 0.38 for predicting no change", "work of separation": "an error in a change of 1.04 J/m², against a bar of 0.45 and 0.54 for predicting no change"}}, "known_limit": "Against measurements of liquid metals on crystals with a gap, this method's works of separation did worse than predicting no change. They are those of ideal, clean faces, and can be many times the measured ones, above all on diamond, SiC and nitrides.", "warnings": ["Nothing tests how far the two crystals would react in time, or whether this interface could be grown. Other faces, endings or oxygen contents can give very different values."], "caution": "Some of these results are doubtful; see the notes after them.", "substrate": {"formula": "PbCl2", "space_group": "Pnma", "lattice_lengths_A": [7.567, 4.524, 9.055], "face": "(100)", "cells_in_the_ending": 1, "outer_planes_before_relaxing": "Cl, Cl at 1.2 Å, Pb₂ at 2.1 Å, Cl at 2.9 Å", "on_the_relaxed_bare_face": "each element's outermost atom lies at a depth of 0.0 Å for Cl and 1.6 Å for Pb", "hse06_gap_eV": 4.14, "r2scan_rvv10_gap_without_spin_orbit_coupling_eV": 4.26, "spin_orbit_coupling_included": true, "bare_ionisation_energy_eV": 8.34, "bare_electron_affinity_eV": 4.2}, "film": {"formula": "TiN", "space_group": "Fm-3m", "lattice_lengths_A": [4.233, 4.233, 4.233], "face": "(100)", "cells_in_the_ending": 1, "outer_planes_before_relaxing": "TiN, TiN at 2.1 Å", "on_the_relaxed_bare_face": "each element's outermost atom lies at a depth of 0.0 Å for N and 0.2 Å for Ti", "note": "The lattice lengths are the unstrained crystal's, and the bare levels the strained film's.", "bare_work_function_eV": 2.83}, "fit": "9 cells of TiN(100) on 2 of PbCl₂(100), with [01-1] along [010], in 81.9 Å² and 168 atoms; the film is strained by +0.8% and +0.8% in the plane and −0.1% along its normal", "values": {"electron_barrier_eV": 0.2, "hole_barrier_eV": 3.94, "work_of_separation_J_per_m2": 0.66, "shortest_distance_across_A": 2.6, "interface_dipole_eV": -1.56}, "standard_errors": {}, "definitions": {"electron_barrier_eV": "The substrate's conduction edge less the Fermi level.", "hole_barrier_eV": "The Fermi level less the substrate's valence edge.", "work_of_separation_J_per_m2": "The energy to part the interface into two relaxed slabs, with the film still strained.", "shortest_distance_across_A": "The shortest distance between an atom of the substrate and one of the film.", "interface_dipole_eV": "How far joining raises the film's levels against the substrate's, from where a common vacuum level puts them."}, "search": ["the learned potential PET-MAD, with D3's dispersion, relaxed 32 placings of 2 pairs of endings, and has a work of separation of 0.70 J/m² for this one", "PbCl₂ ends, before relaxing and in one cell of its face, in Cl, Cl at 1.2 Å, Pb₂ at 2.1 Å, Cl at 2.9 Å", "TiN ends, before relaxing and in one cell of its face, in TiN, TiN at 2.1 Å"], "other_endings": ["in the same DFT with PbCl₂ ending in Cl, Pb at 0.9 Å, Cl at 2.5 Å, Cl at 2.9 Å (the cut goes through a plane of Pb₂, and leaves it partly filled, with Pb), which ranks 0.30 J/m² behind: electron barrier 0.37 eV, hole barrier 3.77 eV, dipole −1.22 eV and work of separation 0.35 J/m², with a bare ionisation energy of 7.83 eV for PbCl₂ and Ti–Cl nearest across (its joined cell's furthest atom, of Cl, moved 0.90 Å)"], "bonding": "shortest distance across 2.60 Å (Ti–Cl, the film's atom first); contacts within 1.17 times their covalent radii and 0.7 Å of both atoms' shortest: Ti–Cl 6.1 per nm² at 2.60–2.83 Å, Ti–Pb 2.4 per nm² at 2.98–3.58 Å", "structure": {"cell_A": [[9.048, 0.0, 0.0], [0.0, 9.055, 0.0], [0.0, 0.0, 44.8]], "symbols": "Cl Cl Pb Pb Cl Cl Cl Cl Pb Pb Cl Cl Cl Cl Pb Pb Cl Cl Cl Cl Pb Pb Cl Cl Cl Cl Pb Pb Cl Cl Cl Cl Pb Pb Cl Cl Cl Cl Pb Pb Cl Cl Cl Cl Pb Pb Cl Cl Cl Cl Pb Pb Cl Cl Cl Cl Pb Pb Cl Cl Ti N Ti N Ti N Ti N Ti N Ti N Ti N Ti N Ti N Ti N Ti N Ti N Ti N Ti N Ti N Ti N Ti N Ti N Ti N Ti N Ti N Ti N Ti N Ti N Ti N Ti N Ti N Ti N Ti N Ti N Ti N Ti N Ti N Ti N Ti N Ti N Ti N Ti N Ti N Ti N Ti N Ti N Ti N Ti N Ti N Ti N Ti N Ti N Ti N Ti N Ti N Ti N Ti N Ti N", "substrate_atoms": 60, "positions_from_the_learned_potential_A": [[3.4, 5.97, 6.53], [1.14, 8.73, 7.38], [1.15, 5.9, 8.2], [3.39, 0.97, 8.65], [3.39, 3.81, 9.17], [3.39, 7.61, 10.14], [1.13, 1.46, 10.55], [1.13, 5.22, 11.43], [1.13, 8.18, 12.14], [3.39, 3.65, 12.32], [3.39, 0.68, 13.05], [3.39, 6.0, 13.96], [1.13, 3.06, 14.29], [1.13, 8.38, 15.2], [1.13, 5.4, 15.92], [3.39, 0.88, 16.11], [3.39, 3.85, 16.83], [3.39, 7.59, 17.74], [1.13, 1.47, 18.07], [1.13, 5.21, 18.98], [1.13, 8.18, 19.71], [3.38, 3.65, 19.78], [3.34, 0.61, 20.71], [3.3, 6.16, 21.5], [1.28, 3.15, 21.87], [1.42, 8.62, 24.89], [1.21, 5.46, 23.55], [3.41, 1.36, 23.55], [3.74, 6.0, 25.16], [1.41, 3.08, 25.16], [7.92, 5.97, 6.53], [5.66, 8.73, 7.38], [5.68, 5.9, 8.2], [7.91, 0.97, 8.65], [7.92, 3.81, 9.17], [7.92, 7.61, 10.14], [5.66, 1.46, 10.55], [5.65, 5.22, 11.43], [5.66, 8.18, 12.14], [7.92, 3.65, 12.32], [7.92, 0.68, 13.05], [7.92, 6.0, 13.96], [5.66, 3.06, 14.29], [5.66, 8.38, 15.2], [5.66, 5.4, 15.92], [7.92, 0.88, 16.11], [7.92, 3.85, 16.83], [7.92, 7.59, 17.74], [5.66, 1.47, 18.07], [5.66, 5.21, 18.98], [5.66, 8.18, 19.71], [7.94, 3.58, 19.81], [7.97, 0.59, 20.77], [8.11, 6.05, 21.52], [5.5, 3.05, 21.77], [5.62, 8.55, 23.4], [5.68, 5.62, 23.27], [7.89, 0.88, 24.85], [7.78, 5.84, 25.13], [5.18, 2.78, 25.13], [2.96, 7.43, 38.09], [1.45, 8.94, 38.27], [1.45, 8.94, 36.1], [2.96, 7.43, 36.12], [2.95, 7.43, 34.03], [1.45, 8.94, 34.0], [1.44, 8.94, 31.88], [2.95, 7.43, 31.93], [2.95, 7.43, 29.82], [1.45, 8.94, 29.77], [1.44, 8.93, 27.73], [2.94, 7.44, 27.72], [5.97, 7.43, 38.09], [4.47, 8.94, 38.27], [4.46, 8.94, 36.1], [5.97, 7.43, 36.12], [5.97, 7.43, 34.03], [4.46, 8.94, 34.0], [4.46, 8.94, 31.89], [5.97, 7.43, 31.92], [5.98, 7.41, 29.81], [4.46, 8.94, 29.8], [4.47, 8.94, 27.83], [5.97, 7.44, 27.66], [8.99, 7.43, 38.09], [7.48, 8.94, 38.27], [7.48, 8.94, 36.1], [8.99, 7.43, 36.12], [8.99, 7.43, 34.03], [7.48, 8.94, 34.0], [7.48, 8.94, 31.89], [8.99, 7.43, 31.93], [8.97, 7.44, 29.81], [7.48, 8.94, 29.8], [7.45, 8.92, 27.77], [8.99, 7.42, 27.69], [2.96, 4.41, 38.09], [1.45, 5.92, 38.27], [1.45, 5.92, 36.1], [2.96, 4.41, 36.12], [2.95, 4.41, 34.03], [1.45, 5.92, 34.0], [1.44, 5.92, 31.89], [2.95, 4.41, 31.93], [2.97, 4.39, 29.81], [1.45, 5.92, 29.81], [1.44, 5.92, 27.85], [2.95, 4.41, 27.72], [5.97, 4.41, 38.09], [4.47, 5.92, 38.27], [4.46, 5.92, 36.1], [5.97, 4.41, 36.12], [5.97, 4.41, 34.03], [4.46, 5.92, 34.0], [4.46, 5.92, 31.88], [5.97, 4.41, 31.92], [5.96, 4.43, 29.8], [4.46, 5.92, 29.78], [4.44, 5.92, 27.75], [5.98, 4.41, 27.7], [8.99, 4.41, 38.09], [7.48, 5.92, 38.27], [7.48, 5.92, 36.1], [8.99, 4.41, 36.12], [8.99, 4.41, 34.03], [7.48, 5.92, 34.0], [7.48, 5.92, 31.88], [8.99, 4.41, 31.93], [8.98, 4.4, 29.82], [7.48, 5.92, 29.78], [7.49, 5.92, 27.74], [8.99, 4.42, 27.71], [2.96, 1.39, 38.09], [1.45, 2.9, 38.27], [1.45, 2.9, 36.1], [2.96, 1.39, 36.12], [2.95, 1.4, 34.03], [1.45, 2.9, 34.0], [1.45, 2.9, 31.88], [2.95, 1.39, 31.92], [2.94, 1.41, 29.79], [1.44, 2.9, 29.78], [1.45, 2.91, 27.73], [2.97, 1.38, 27.65], [5.97, 1.39, 38.09], [4.47, 2.9, 38.27], [4.46, 2.9, 36.1], [5.97, 1.39, 36.12], [5.97, 1.4, 34.03], [4.46, 2.9, 34.0], [4.46, 2.9, 31.88], [5.97, 1.39, 31.93], [5.97, 1.39, 29.83], [4.47, 2.9, 29.78], [4.49, 2.88, 27.74], [5.97, 1.38, 27.72], [8.99, 1.39, 38.09], [7.48, 2.9, 38.27], [7.48, 2.9, 36.1], [8.99, 1.39, 36.12], [8.99, 1.4, 34.03], [7.48, 2.9, 34.0], [7.48, 2.9, 31.88], [8.99, 1.39, 31.91], [9.0, 1.38, 29.79], [7.48, 2.9, 29.8], [7.47, 2.91, 27.83], [8.98, 1.4, 27.62]], "relaxed_positions_A": [[3.4, 5.97, 6.53], [1.14, 8.73, 7.38], [1.15, 5.9, 8.2], [3.39, 0.97, 8.65], [3.39, 3.81, 9.17], [3.39, 7.61, 10.14], [1.13, 1.46, 10.55], [1.13, 5.22, 11.43], [1.13, 8.18, 12.14], [3.39, 3.65, 12.32], [3.39, 0.68, 13.05], [3.39, 6.0, 13.96], [1.13, 3.06, 14.29], [1.13, 8.38, 15.2], [1.13, 5.4, 15.92], [3.39, 0.88, 16.11], [3.39, 3.85, 16.83], [3.39, 7.59, 17.74], [1.13, 1.47, 18.07], [1.13, 5.21, 18.98], [1.13, 8.18, 19.71], [3.39, 3.66, 19.85], [3.34, 0.62, 20.7], [3.3, 6.14, 21.49], [1.26, 3.17, 21.86], [1.39, 8.61, 24.92], [1.23, 5.47, 23.62], [3.28, 1.33, 23.62], [3.75, 6.03, 25.16], [1.44, 3.1, 25.13], [7.92, 5.97, 6.53], [5.66, 8.73, 7.38], [5.68, 5.9, 8.2], [7.91, 0.97, 8.65], [7.92, 3.81, 9.17], [7.92, 7.61, 10.14], [5.66, 1.46, 10.55], [5.65, 5.22, 11.43], [5.66, 8.18, 12.14], [7.92, 3.65, 12.32], [7.92, 0.68, 13.05], [7.92, 6.0, 13.96], [5.66, 3.06, 14.29], [5.66, 8.38, 15.2], [5.66, 5.4, 15.92], [7.92, 0.88, 16.11], [7.92, 3.85, 16.83], [7.92, 7.59, 17.74], [5.66, 1.47, 18.07], [5.66, 5.21, 18.98], [5.66, 8.18, 19.71], [7.92, 3.58, 19.96], [7.97, 0.59, 20.74], [8.11, 6.05, 21.53], [5.56, 3.06, 21.72], [5.59, 8.51, 23.28], [5.68, 5.64, 23.29], [7.74, 0.84, 24.93], [7.78, 5.82, 25.11], [5.06, 2.77, 25.13], [2.96, 7.43, 38.06], [1.45, 8.94, 38.24], [1.45, 8.94, 36.07], [2.96, 7.43, 36.09], [2.96, 7.43, 33.99], [1.45, 8.94, 33.97], [1.45, 8.95, 31.87], [2.96, 7.43, 31.91], [2.96, 7.43, 29.82], [1.45, 8.93, 29.74], [1.45, 8.92, 27.73], [2.95, 7.44, 27.73], [5.98, 7.43, 38.06], [4.47, 8.94, 38.24], [4.47, 8.94, 36.07], [5.98, 7.43, 36.09], [5.97, 7.43, 33.99], [4.47, 8.94, 33.97], [4.46, 8.94, 31.87], [5.97, 7.43, 31.91], [5.99, 7.41, 29.82], [4.46, 8.94, 29.76], [4.46, 8.93, 27.8], [5.96, 7.43, 27.66], [8.99, 7.43, 38.06], [7.49, 8.94, 38.24], [7.48, 8.94, 36.07], [8.99, 7.43, 36.09], [8.99, 7.43, 33.99], [7.48, 8.94, 33.97], [7.49, 8.93, 31.89], [8.99, 7.43, 31.91], [8.96, 7.46, 29.82], [7.48, 8.94, 29.76], [7.45, 8.9, 27.72], [8.99, 7.42, 27.7], [2.96, 4.41, 38.06], [1.45, 5.92, 38.24], [1.45, 5.92, 36.07], [2.96, 4.41, 36.09], [2.96, 4.41, 33.99], [1.45, 5.92, 33.97], [1.45, 5.92, 31.87], [2.96, 4.41, 31.91], [2.98, 4.39, 29.82], [1.45, 5.92, 29.77], [1.45, 5.92, 27.83], [2.95, 4.41, 27.72], [5.98, 4.41, 38.06], [4.47, 5.92, 38.24], [4.47, 5.92, 36.07], [5.98, 4.41, 36.09], [5.97, 4.41, 33.99], [4.47, 5.92, 33.97], [4.47, 5.92, 31.87], [5.98, 4.41, 31.91], [5.95, 4.43, 29.81], [4.46, 5.92, 29.76], [4.45, 5.92, 27.74], [5.98, 4.41, 27.69], [8.99, 4.41, 38.06], [7.49, 5.92, 38.24], [7.48, 5.92, 36.07], [8.99, 4.41, 36.09], [8.99, 4.41, 33.99], [7.48, 5.92, 33.97], [7.48, 5.93, 31.87], [8.99, 4.41, 31.91], [9.0, 4.4, 29.82], [7.49, 5.91, 29.76], [7.49, 5.92, 27.73], [8.99, 4.41, 27.72], [2.96, 1.39, 38.06], [1.45, 2.9, 38.24], [1.45, 2.9, 36.07], [2.96, 1.39, 36.09], [2.96, 1.39, 33.99], [1.45, 2.9, 33.97], [1.46, 2.89, 31.87], [2.96, 1.39, 31.9], [2.94, 1.41, 29.8], [1.44, 2.9, 29.75], [1.46, 2.92, 27.73], [2.97, 1.38, 27.65], [5.98, 1.39, 38.06], [4.47, 2.9, 38.24], [4.47, 2.9, 36.07], [5.98, 1.39, 36.09], [5.97, 1.39, 33.99], [4.47, 2.9, 33.97], [4.46, 2.9, 31.87], [5.97, 1.39, 31.91], [5.99, 1.38, 29.81], [4.47, 2.89, 29.75], [4.49, 2.89, 27.73], [5.97, 1.39, 27.71], [8.99, 1.39, 38.06], [7.49, 2.9, 38.24], [7.48, 2.9, 36.07], [8.99, 1.39, 36.09], [8.99, 1.39, 33.99], [7.48, 2.9, 33.97], [7.49, 2.91, 31.87], [8.99, 1.39, 31.9], [8.99, 1.37, 29.79], [7.48, 2.9, 29.76], [7.49, 2.94, 27.81], [8.99, 1.41, 27.64]], "largest_force_eV_per_A": 0.069}, "notes_on_the_results": {"warnings": ["Alone, the slab of PbCl₂ carries a field, by which its bare levels were moved 0.14 eV.", "The joined cell has rearranged, moving an atom of Cl in PbCl₂ by 2.3 Å, and another search could end elsewhere.", "The comparison with measurements had no search of the whole zone, and took every spin–orbit shift from r²SCAN, so it doesn't test how the edges of PbCl₂ are found here."]}, "run_times": ["structure search with the learned potential PET-MAD and D3 (168 atoms): 301 s on 16 vCPUs (AMD EPYC).", "r²SCAN+rVV10 potentials and edges of a bulk crystal in our DFT code (12 atoms): 6 s on 16 vCPUs (AMD EPYC).", "HSE06 band edges of a bulk crystal in our DFT code (12 atoms): 9 s on 16 vCPUs (AMD EPYC).", "r²SCAN+rVV10 relaxation of a slab in our DFT code, 5 runs (60 to 168 atoms): 30 to 1,041 s each on 16 vCPUs (Intel Xeon).", "r²SCAN+rVV10 single point of a slab in our DFT code, 4 runs (60 to 168 atoms): 60 to 1,101 s each on 16 vCPUs (Intel Xeon).", "r²SCAN+rVV10 single point of a slab in our DFT code (168 atoms): 267 s on 60 vCPUs (AMD EPYC).", "HSE06 band edges of PbCl₂, at listed points and over the zone, in our DFT code (12 atoms): 16 s on 16 vCPUs (AMD EPYC).", "HSE06 band edges of PbCl₂ over the zone, without and with spin–orbit coupling, each started from r²SCAN, in our DFT code (12 atoms): 79 s on 16 vCPUs (Intel Xeon)."]}